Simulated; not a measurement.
{"title": "Ordered monolayers of R–NH₂ (R = butyl) on bare tetragonal W₂N(001), of the β-Mo₂N type, with an N-rich top layer", "method": "Plane-wave PAW DFT in VASP 6.6.1, at 0 K with no vibrations. rev-vdW-DF2 relaxed the structures, and r²SCAN+rVV10, optB88-vdW and BEEF-vdW are single points on those. The three vdW-DFs use VASP's recommended PAW datasets at 500 eV, and r²SCAN+rVV10 harder ones at 600 eV. The single points have real-space projectors, a dipole correction and on a metal a finer mesh of k-points than the relaxations. Smearing is Gaussian, of 0.15 eV on a metal and otherwise 0.03, and energies are extrapolated to none. At each density, rigid molecules with extended chains were packed from random starts, the learned potential PET-MAD-S with D3 relaxed and varied the best of those, and DFT relaxed the lowest few. The free molecule is the lowest of up to four conformers, with its chain extended.", "known_errors": "This kind of calculation missed our marks against measured monolayers, each of which was compared at its measured density, or else at the one with the lowest energy per molecule. For 33 layers the change of work function was off by 0.5 to 0.6 eV (69 to 87%, by the functional), mostly too negative, which is about as poor as guessing one value. Only 8 of those were measured from a clean face, and there rev-vdW-DF2 was off by 0.4 eV (56%). The tilts of 22 were off by 23° (109%), mostly too large. The thicknesses of 13 were off by 18%, and the densities of 18 by 19%, both mostly too small. The energies are unchecked. A second, harder search of 55 random layers found a packing over 0.1 eV lower for 3 of them, by up to 0.3 eV (16%). It moved their changes of work function, which depend strongly on the packing, by about 0.14 eV (12%) on average, and by up to 1.6 eV. Finer k-points moved 16 layers' energies by at most 0.02 eV (0.3% on average). The layer is a perfect crystal with at most three molecules in its cell, on a flat face. So small a cell can space the heads unevenly, which overstates a layer's crowding. A real layer has disordered chains, domains and pinholes, and may rebuild the face, as thiolates do on Cu, Ag and Au by binding adatoms. The search started from the stated form of the head, with acidic protons free to move, so another form may be lower. No barrier to forming the layer, or to its falling apart, was calculated. The energies leave out the entropy that a gas loses on binding, and any solvent, so they don't by themselves say which density forms. ", "face": {"name": "bare tetragonal W₂N(001), of the β-Mo₂N type, with an N-rich top layer", "made": "The slab was cut from the bulk crystal, with 4 atomic layers. The lowest 2 are held at the bulk's places. A wide search with a learned potential then found this form, in which the second layer's N have moved up into the top one. In rev-vdW-DF2, in our DFT code and a larger cell, it's 2.9 eV per nm² lower than the relaxed cut. It keeps the lattice constants of r²SCAN+rVV10, and was relaxed again in each layer's own cell.", "caveat": "This ordered crystal is a model of the cubic phase, whose N atoms are disordered. In r²SCAN+rVV10 this slab can have weak magnetic moments, which may be an artefact of the functional. The values here are with no spin. A layer may bind the face as it was cut so much more strongly as to undo this form, which the search didn't try."}, "molecule": {"formula": "C₄H₁₁N", "smiles": "NCCCC", "R": "butyl"}, "equation": "R–NH₂ → RNH₂*", "notation": "* marks what is on the face, and a negative energy is downhill from the clean face and the gas. A tilt is from the face's normal, and the thickness runs from the clean face's highest atom to each molecule's highest, both other than H, and is averaged over the cell's molecules. The change of work function is that of the vacuum level over the face, against that under the slab.", "layers": [{"molecules_per_nm²": 5.46, "area_per_molecule_Å²": 18.3, "molecules_in_the_cell": 1, "k_points": "10×10", "energy_of_the_equation_per_molecule_eV": {"rev-vdW-DF2": -1.46, "r²SCAN+rVV10": -1.6, "optB88-vdW": -1.58, "BEEF-vdW": -0.97}, "energy_per_area_in_rev-vdW-DF2_eV_per_nm²": -8.0, "change_of_work_function_eV": {"rev-vdW-DF2": -2.4, "r²SCAN+rVV10": -2.34, "optB88-vdW": -2.39}, "work_function_of_the_clean_slab_eV": {"rev-vdW-DF2": 4.0, "r²SCAN+rVV10": 3.64, "optB88-vdW": 4.0, "BEEF-vdW": 3.95}, "tilt_of_each_tail_degrees": [20], "thickness_Å": 6.7, "gauche_bonds_within_the_cell's_tails": 0, "each_molecule's_bonds_to_the_face_Å": ["N–W 2.26"], "packings_relaxed_with_the_potential": 58, "DFT's_other_packings_above_it_eV_per_molecule": [0.0, 0.08]}, {"molecules_per_nm²": 3.64, "area_per_molecule_Å²": 27.5, "molecules_in_the_cell": 2, "k_points": "5×7", "energy_of_the_equation_per_molecule_eV": {"rev-vdW-DF2": -1.54, "r²SCAN+rVV10": -1.69, "optB88-vdW": -1.64, "BEEF-vdW": -1.03}, "energy_per_area_in_rev-vdW-DF2_eV_per_nm²": -5.6, "change_of_work_function_eV": {"rev-vdW-DF2": -2.1, "r²SCAN+rVV10": -2.05, "optB88-vdW": -2.1}, "work_function_of_the_clean_slab_eV": {"rev-vdW-DF2": 4.01, "r²SCAN+rVV10": 3.65, "optB88-vdW": 4.02, "BEEF-vdW": 3.97}, "tilt_of_each_tail_degrees": [43, 65], "thickness_Å": 5.0, "gauche_bonds_within_the_cell's_tails": 0, "each_molecule's_bonds_to_the_face_Å": ["N–W 2.27", "N–W 2.27"], "packings_relaxed_with_the_potential": 80, "DFT's_other_packings_above_it_eV_per_molecule": [0.01, 0.03]}], "between_the_densities": {"molecules_per_nm²_with_the_lowest_energy_per_molecule": {"rev-vdW-DF2": 3.64, "r²SCAN+rVV10": 3.64, "optB88-vdW": 3.64, "BEEF-vdW": 3.64}, "one_density_is_within_0.05_eV_of_the_lowest_in_every_method": true, "energy_of_each_added_molecule_eV": {"from 3.64 to 5.46 per nm²": {"rev-vdW-DF2": -1.3, "r²SCAN+rVV10": -1.4, "optB88-vdW": -1.5, "BEEF-vdW": -0.8}}, "note": "An added molecule's energy is a small difference between two layers, which magnifies their errors several times."}, "structure_of_one_layer": {"molecules_per_nm²": 5.46, "cell_Å": [[3.026, -3.026, 0.0], [3.026, 3.026, 0.0], [0.0, 0.0, 30.0]], "atoms_Å": ["W 3.03 -0.00 1.00 held", "N 1.51 -1.51 1.14 held", "W 0.00 0.00 1.29 held", "W 1.51 1.51 2.96 held", "N 3.03 0.00 3.10 held", "W 1.51 -1.51 3.25 held", "W -0.03 -0.00 5.08", "W 3.08 -0.02 5.16", "W 4.54 1.60 7.01", "W 4.58 -1.66 7.01", "N -0.08 -0.02 7.18", "N 3.17 -0.06 7.29", "N 1.71 -1.69 9.25", "C 0.76 -1.29 10.30", "C 1.02 -2.04 11.61", "C 0.01 -1.73 12.72", "C 0.25 -2.56 13.99", "H 1.77 -2.72 9.24", "H 2.67 -1.34 9.44", "H -0.26 -1.50 9.92", "H 0.84 -0.19 10.43", "H 0.99 -3.12 11.39", "H 2.04 -1.82 11.96", "H -1.01 -1.93 12.34", "H 0.05 -0.66 12.97", "H 0.20 -3.64 13.77", "H 1.25 -2.35 14.41", "H -0.50 -2.33 14.76"]}, "run_times": ["rev-vdW-DF2 relaxation of a molecule in VASP, with the learned potential PET-MAD-S choosing the steps, 2 runs (16 atoms): 189 to 276 s each on 32 vCPUs (AMD EPYC).", "single points of a molecule in VASP, in rev-vdW-DF2, optB88-vdW, BEEF-vdW (16 atoms): 224 s on 32 vCPUs (AMD EPYC).", "single points of a molecule in VASP, in r²SCAN+rVV10 (16 atoms): 197 s on 32 vCPUs (Intel Xeon).", "search over packings with the learned potential PET-MAD-S and D3 (28 atoms): 87 s on 16 vCPUs (Intel Xeon).", "rev-vdW-DF2 relaxation in VASP, with the learned potential PET-MAD-S choosing the steps, 7 runs (12 to 36 atoms): 440 to 3,275 s each on 16 vCPUs (AMD EPYC, Intel Xeon).", "single points in VASP, in rev-vdW-DF2, optB88-vdW, BEEF-vdW, 3 runs (12 to 36 atoms): 603 to 1,908 s each on 16 vCPUs (Intel Xeon).", "single points in VASP, in r²SCAN+rVV10, 4 runs (12 to 68 atoms): 775 to 4,571 s each on 32 vCPUs (AMD EPYC, Intel Xeon).", "single points in VASP, in rev-vdW-DF2, with spin (28 atoms): 396 s on 16 vCPUs (Intel Xeon).", "search over packings with the learned potential PET-MAD-S and D3 (68 atoms): 388 s on 32 vCPUs (AMD EPYC).", "rev-vdW-DF2 relaxation in VASP, with the learned potential PET-MAD-S choosing the steps, 3 runs (68 atoms): 2,026 to 3,885 s each on 32 vCPUs (AMD EPYC, Intel Xeon).", "single points in VASP, in rev-vdW-DF2, optB88-vdW, BEEF-vdW (68 atoms): 3,154 s on 32 vCPUs (Intel Xeon).", "single points in VASP, in rev-vdW-DF2, with spin (68 atoms): 1,441 s on 32 vCPUs (Intel Xeon)."]}